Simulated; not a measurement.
{"material": "P2₁/m MoTe₂(001) on R-3m YOF(01-12)", "family": "metals on semiconductors and insulators", "design": {"substrate": "YOF", "film": "MoTe2 P2_1/m", "fit": 1}, "method": "One abrupt interface between two stoichiometric slabs in vacuum, at 0 K, with the film strained to the substrate. Indices are on the axes of each space group's standard setting. Each crystal was relaxed beforehand in r²SCAN+rVV10 in VASP. The learned potential PET-MAD ranked its faces and endings, and with D3 chose the arrangement, and but for magnetic metals and some other magnets set the film's thinning and inner displacements and each slab's far face, which DFT holds as they are. r²SCAN+rVV10 in our DFT code (PAW, 480 eV, dipole correction) relaxed up to 6 Å on each side of the interface, and the same atoms of each slab alone, for up to three pairs of endings. The values are those of the pair with the highest work of separation less the cost of its two cuts, which is the potential's less what the bare slabs gain in DFT. Band edges are those of the unstrained bulk crystals in HSE06, plus any spin–orbit shift from r²SCAN in VASP, lined up by the atoms' potentials in each slab's middle, and followed to the interface along any field there.", "check_against_measurements": {"summary": "The barriers were compared with published measurements on 249 pairs, whatever face was measured and with a pair's two barriers related by its measured gap, and were 0.45 eV off for electrons and 0.53 for holes (root mean square), with the largest misses on wide gaps. Their differences between two substrates under one metal beat predicting none, though for electrons only narrowly without the gaps of over 5 eV, but those between two metals on one substrate didn't: they were 0.44 eV off against 0.38, though 70% of those measured at 0.2 eV or more had the right sign. The works were compared with those of 62 pairs, mostly from liquid drops on ceramics or glass and then raised by 28% (the median by which the solid metals' calculated surface energies exceed their liquids' measured surface tensions), and were 0.76 J/m² too high on average, most of all on nitrides, SiC and diamond, and their differences were worse than predicting none (1.04 against 0.54 J/m²). The dipole is unchecked. Where two metals' barriers were calculated to differ by 0.65 eV or more, the measured difference was typically a third of that, so a ranking of metals is the calculation's, and may not hold in real contacts. The 25 electron barriers that were calculated at 0.6 eV or less, with 1.5 eV or more for holes, were 0.5 eV too low on average. About a fifth of the library was added after this comparison: most of its magnets, ordered alloys and semimetals, every crystal of over 24 atoms, and those with Pr, Nd or a noble gas. Eleven electron barriers with those metals, seven of them Cr's, were then 0.77 eV off, or 0.43 without Cr on BN, which was 2.2 eV too low. Three more were stopped unfinished.", "properties": {"electron barrier": {"bar": "missed, with an error in a change of substrate of 0.63 eV, against a bar of 0.40 and 1.31 for predicting no change", "least_change_taken_as_resolved": "0.65 eV"}, "hole barrier": {"bar": "missed, with an error in a change of substrate of 0.80 eV, against a bar of 0.40 and 1.71 for predicting no change", "least_change_taken_as_resolved": "0.8 eV"}}, "failed": {"a barrier's change between two metals on one substrate": "an error of 0.44 eV, against a bar of 0.40 and 0.38 for predicting no change", "work of separation": "an error in a change of 1.04 J/m², against a bar of 0.45 and 0.54 for predicting no change"}}, "known_limit": "Against measurements of liquid metals on crystals with a gap, this method's works of separation did worse than predicting no change. They are those of ideal, clean faces, and can be many times the measured ones, above all on diamond, SiC and nitrides. Our DFT code often warns that a k-mesh, which is shifted off Γ, lacks the crystal's symmetry. For 107 bulk crystals with that warning, the HSE06 gaps were within 0.1 eV of VASP's. Its effect on the slabs is untested.", "warnings": ["Nothing tests how far the two crystals would react in time, or whether this interface could be grown. Other faces, endings or oxygen contents can give very different values."], "caution": "Some of these results are doubtful; see the notes after them.", "substrate": {"formula": "YOF", "space_group": "R-3m", "lattice_lengths_A": [3.786, 3.786, 18.832], "face": "(01-12)", "cells_in_the_ending": 1, "outer_planes_before_relaxing": "OF, Y₂ at 0.8 Å, OF at 1.6 Å", "on_the_relaxed_bare_face": "each element's outermost atom lies at a depth of 0.0 Å for F, 0.1 Å for O and 0.9 Å for Y", "hse06_gap_eV": 6.66, "r2scan_rvv10_gap_without_spin_orbit_coupling_eV": 5.47, "spin_orbit_coupling_included": true, "bare_ionisation_energy_eV": 7.59, "bare_electron_affinity_eV": 0.93}, "film": {"formula": "MoTe2", "space_group": "P2_1/m", "lattice_lengths_A": [6.331, 3.497, 14.167], "face": "(001)", "cells_in_the_ending": 1, "outer_planes_before_relaxing": "Te, Te at 0.6 Å, Mo₂ at 2.1 Å", "on_the_relaxed_bare_face": "each element's outermost atom lies at a depth of 0.0 Å for Te and 2.0 Å for Mo", "note": "The lattice lengths are the unstrained crystal's, and the bare levels the strained film's.", "bare_work_function_eV": 4.52}, "fit": "6 cells of MoTe₂(001) on 5 of YOF(01-12), with [010] along [01-1-1], in 125.8 Å² and 252 atoms; the film is strained by −0.3% and −5.0% in the plane and +4.2% along its normal", "values": {"electron_barrier_eV": 3.65, "hole_barrier_eV": 3.01, "work_of_separation_J_per_m2": 0.32, "shortest_distance_across_A": 3.23, "interface_dipole_eV": -0.05}, "standard_errors": {"shortest_distance_across_A": 0.01}, "definitions": {"electron_barrier_eV": "The substrate's conduction edge less the Fermi level.", "hole_barrier_eV": "The Fermi level less the substrate's valence edge.", "work_of_separation_J_per_m2": "The energy to part the interface into two relaxed slabs, with the film still strained.", "shortest_distance_across_A": "The shortest distance between an atom of the substrate and one of the film.", "interface_dipole_eV": "How far joining raises the film's levels against the substrate's, from where a common vacuum level puts them.", "standard_errors": "Rough allowances for tied endings, a field in a slab, charge in r²SCAN's bands or a semimetal's gap on the k-mesh. They aren't statistical, and leave out the method's own error."}, "search": ["the learned potential PET-MAD, with D3's dispersion, relaxed 32 placings of 2 pairs of endings, and has a work of separation of 0.40 J/m² for this one", "YOF ends, before relaxing and in one cell of its face, in OF, Y₂ at 0.8 Å, OF at 1.6 Å", "MoTe₂ ends, before relaxing and in one cell of its face, in Te, Te at 0.6 Å, Mo₂ at 2.1 Å"], "other_endings": ["in the same DFT with MoTe₂ ending in another arrangement of the same planes, which ranks 0.00 J/m² behind: electron barrier 3.64 eV, hole barrier 3.01 eV, dipole −0.05 eV and work of separation 0.32 J/m², with a bare work function of 4.52 eV for MoTe₂ and Te–F nearest across (its joined cell's furthest atom, of Te, moved 0.17 Å)", "another pair of endings ties with the first, in this ranking or in the potential's alone, so its values could have come first"], "bonding": "shortest distance across 3.23 Å (Te–F, the film's atom first); contacts within 1.17 times their covalent radii and 0.7 Å of both atoms' shortest: Te–Y 2.4 per nm² at 3.65–3.71 Å", "structure": {"cell_A": [[0.0, 6.647, 0.0], [-18.93, 0.0, 0.0], [0.0, 0.0, 44.8]], "symbols": "O F Y Y F O O F Y Y F O O F Y Y F O O F Y Y F O O F Y Y F O O F Y Y F O O F Y Y F O O F Y Y F O O F Y Y F O O F Y Y F O O F Y Y F O O F Y Y F O O F Y Y F O O F Y Y F O O F Y Y F O O F Y Y F O O F Y Y F O O F Y Y F O O F Y Y F O O F Y Y F O O F Y Y F O O F Y Y F O O F Y Y F O O F Y Y F O O F Y Y F O O F Y Y F O O F Y Y F O O F Y Y F O O F Y Y F O O F Y Y F O Te Te Mo Mo Te Te Te Te Mo Mo Te Te Te Te Mo Mo Te Te Te Te Mo Mo Te Te Te Te Mo Mo Te Te Te Te Mo Mo Te Te Te Te Mo Mo Te Te Te Te Mo Mo Te Te Te Te Mo Mo Te Te Te Te Mo Mo Te Te Te Te Mo Mo Te Te Te Te Mo Mo Te Te", "substrate_atoms": 180, "positions_from_the_learned_potential_A": [[-15.14, 4.6, 6.9], [-13.25, 1.25, 6.76], [-15.14, 2.54, 7.65], [-13.25, 5.51, 7.67], [-11.36, 0.27, 8.38], [-13.25, 3.37, 8.49], [-13.25, 5.73, 9.92], [-15.14, 2.28, 10.0], [-13.25, 3.61, 10.71], [-11.36, 6.62, 10.78], [-13.25, 1.32, 11.48], [-11.36, 4.49, 11.55], [-15.14, 0.18, 13.05], [-13.25, 3.33, 13.11], [-15.14, 4.68, 13.8], [-13.25, 1.06, 13.9], [-11.36, 2.41, 14.59], [-13.25, 5.57, 14.65], [-13.25, 1.26, 16.15], [-15.14, 4.41, 16.21], [-13.25, 5.76, 16.9], [-15.14, 2.14, 17.0], [-13.25, 3.49, 17.69], [-11.36, 6.64, 17.75], [-15.14, 2.33, 19.25], [-13.25, 5.51, 19.32], [-15.15, 0.2, 20.01], [-13.25, 3.22, 20.08], [-11.36, 4.55, 20.8], [-13.25, 1.08, 20.89], [-13.25, 3.45, 22.32], [-15.16, 6.54, 22.42], [-13.25, 1.31, 23.13], [-15.15, 4.28, 23.13], [-13.28, 5.59, 24.01], [-11.35, 2.21, 23.9], [-11.36, 4.6, 6.9], [-9.47, 1.25, 6.76], [-11.35, 2.54, 7.65], [-9.46, 5.51, 7.67], [-7.57, 0.27, 8.38], [-9.46, 3.37, 8.49], [-9.46, 5.73, 9.92], [-11.36, 2.28, 10.0], [-9.46, 3.61, 10.71], [-7.57, 6.62, 10.78], [-9.46, 1.32, 11.48], [-7.57, 4.49, 11.55], [-11.36, 0.18, 13.05], [-9.47, 3.33, 13.11], [-11.36, 4.68, 13.8], [-9.47, 1.06, 13.9], [-7.57, 2.41, 14.59], [-9.47, 5.57, 14.65], [-9.47, 1.26, 16.15], [-11.36, 4.41, 16.21], [-9.47, 5.76, 16.9], [-11.36, 2.14, 17.0], [-9.47, 3.49, 17.69], [-7.57, 6.64, 17.75], [-11.36, 2.33, 19.25], [-9.46, 5.5, 19.32], [-11.36, 0.2, 20.01], [-9.47, 3.22, 20.08], [-7.57, 4.55, 20.8], [-9.47, 1.08, 20.88], [-9.47, 3.45, 22.31], [-11.36, 6.55, 22.44], [-9.47, 1.31, 23.12], [-11.36, 4.28, 23.15], [-9.46, 5.58, 23.98], [-7.58, 2.22, 23.91], [-7.57, 4.6, 6.9], [-5.68, 1.25, 6.76], [-7.57, 2.54, 7.65], [-5.68, 5.51, 7.67], [-3.79, 0.27, 8.38], [-5.68, 3.37, 8.49], [-5.68, 5.73, 9.92], [-7.57, 2.28, 10.0], [-5.68, 3.61, 10.71], [-3.79, 6.62, 10.78], [-5.68, 1.32, 11.48], [-3.79, 4.49, 11.55], [-7.57, 0.18, 13.05], [-5.68, 3.33, 13.11], [-7.57, 4.68, 13.8], [-5.68, 1.06, 13.9], [-3.79, 2.41, 14.59], [-5.68, 5.57, 14.65], [-5.68, 1.26, 16.15], [-7.57, 4.41, 16.21], [-5.68, 5.76, 16.9], [-7.57, 2.14, 17.0], [-5.68, 3.49, 17.69], [-3.79, 6.64, 17.75], [-7.57, 2.33, 19.25], [-5.68, 5.51, 19.32], [-7.57, 0.2, 20.0], [-5.68, 3.22, 20.08], [-3.79, 4.55, 20.8], [-5.68, 1.09, 20.88], [-5.68, 3.46, 22.32], [-7.57, 6.55, 22.43], [-5.69, 1.31, 23.13], [-7.57, 4.28, 23.14], [-5.65, 5.6, 24.01], [-3.8, 2.2, 23.88], [-3.78, 4.6, 6.9], [-1.89, 1.25, 6.76], [-3.78, 2.54, 7.65], [-1.89, 5.51, 7.67], [-0.0, 0.27, 8.38], [-1.89, 3.37, 8.49], [-1.89, 5.73, 9.92], [-3.78, 2.28, 10.0], [-1.89, 3.61, 10.71], [-0.0, 6.62, 10.78], [-1.89, 1.32, 11.48], [-0.0, 4.49, 11.55], [-3.79, 0.18, 13.05], [-1.89, 3.33, 13.11], [-3.79, 4.68, 13.8], [-1.89, 1.06, 13.9], [-0.0, 2.41, 14.59], [-1.89, 5.57, 14.65], [-1.89, 1.26, 16.15], [-3.79, 4.41, 16.21], [-1.89, 5.76, 16.9], [-3.79, 2.14, 17.0], [-1.89, 3.49, 17.69], [-0.0, 6.64, 17.75], [-3.79, 2.33, 19.25], [-1.89, 5.51, 19.32], [-3.79, 0.2, 20.01], [-1.89, 3.22, 20.08], [-18.93, 4.55, 20.81], [-1.89, 1.09, 20.87], [-1.9, 3.46, 22.31], [-3.77, 6.54, 22.42], [-1.89, 1.31, 23.11], [-3.79, 4.28, 23.14], [-1.87, 5.58, 24.03], [-0.0, 2.21, 23.89], [-18.93, 4.6, 6.9], [-17.04, 1.25, 6.76], [-18.93, 2.54, 7.65], [-17.04, 5.51, 7.67], [-15.14, 0.27, 8.38], [-17.03, 3.37, 8.49], [-17.04, 5.73, 9.92], [-18.93, 2.28, 10.0], [-17.04, 3.61, 10.71], [-15.14, 6.62, 10.78], [-17.04, 1.32, 11.48], [-15.14, 4.49, 11.55], [-18.93, 0.18, 13.05], [-17.04, 3.33, 13.11], [0.0, 4.68, 13.8], [-17.04, 1.06, 13.9], [-15.14, 2.41, 14.59], [-17.04, 5.57, 14.65], [-17.04, 1.26, 16.15], [-18.93, 4.41, 16.21], [-17.04, 5.76, 16.9], [0.0, 2.14, 17.0], [-17.04, 3.49, 17.69], [-15.14, 6.64, 17.75], [-18.93, 2.34, 19.25], [-17.04, 5.51, 19.33], [-0.0, 0.2, 20.0], [-17.04, 3.22, 20.08], [-15.14, 4.55, 20.8], [-17.04, 1.09, 20.87], [-17.04, 3.46, 22.32], [-0.0, 6.55, 22.42], [-17.04, 1.31, 23.11], [-0.0, 4.29, 23.16], [-17.07, 5.58, 24.02], [-15.14, 2.2, 23.89], [-7.08, 3.87, 38.04], [-10.24, 2.2, 37.48], [-6.38, 2.21, 36.05], [-8.66, 3.87, 35.85], [-4.8, 3.87, 34.44], [-7.96, 2.21, 33.86], [-4.15, 2.2, 30.81], [-7.3, 3.86, 30.25], [-4.86, 3.86, 28.83], [-8.87, 2.21, 28.64], [-6.41, 2.2, 27.19], [-9.57, 3.86, 26.65], [-0.77, 3.87, 38.04], [-3.93, 2.2, 37.48], [-0.07, 2.21, 36.05], [-2.35, 3.87, 35.85], [-17.42, 3.87, 34.44], [-1.65, 2.21, 33.86], [-16.78, 2.21, 30.82], [-0.99, 3.86, 30.24], [-17.47, 3.87, 28.82], [-2.56, 2.2, 28.63], [-0.1, 2.2, 27.23], [-3.27, 3.88, 26.66], [-13.39, 3.87, 38.04], [-16.55, 2.2, 37.48], [-12.69, 2.21, 36.05], [-14.97, 3.87, 35.85], [-11.11, 3.87, 34.44], [-14.27, 2.21, 33.86], [-10.47, 2.21, 30.83], [-13.61, 3.87, 30.24], [-11.16, 3.85, 28.82], [-15.18, 2.2, 28.64], [-12.73, 2.2, 27.2], [-15.87, 3.87, 26.66], [-7.08, 0.54, 38.04], [-10.24, 5.53, 37.48], [-6.38, 5.53, 36.05], [-8.66, 0.54, 35.85], [-4.8, 0.54, 34.44], [-7.96, 5.53, 33.86], [-4.17, 5.53, 30.82], [-7.3, 0.54, 30.24], [-4.85, 0.54, 28.82], [-8.88, 5.52, 28.64], [-6.43, 5.52, 27.23], [-9.57, 0.55, 26.67], [-0.77, 0.54, 38.04], [-3.93, 5.53, 37.48], [-0.07, 5.53, 36.05], [-2.35, 0.54, 35.85], [-17.42, 0.54, 34.44], [-1.65, 5.53, 33.86], [-16.79, 5.53, 30.82], [-0.99, 0.55, 30.24], [-17.47, 0.54, 28.82], [-2.56, 5.53, 28.65], [-0.11, 5.52, 27.2], [-3.26, 0.54, 26.65], [-13.39, 0.54, 38.04], [-16.55, 5.53, 37.48], [-12.69, 5.53, 36.05], [-14.97, 0.54, 35.85], [-11.11, 0.54, 34.44], [-14.27, 5.53, 33.86], [-10.47, 5.53, 30.82], [-13.61, 0.54, 30.25], [-11.16, 0.56, 28.83], [-15.18, 5.53, 28.65], [-12.73, 5.53, 27.25], [-15.87, 0.55, 26.65]], "relaxed_positions_A": [[-15.14, 4.6, 6.9], [-13.25, 1.25, 6.76], [-15.14, 2.54, 7.65], [-13.25, 5.51, 7.67], [-11.36, 0.27, 8.38], [-13.25, 3.37, 8.49], [-13.25, 5.73, 9.92], [-15.14, 2.28, 10.0], [-13.25, 3.61, 10.71], [-11.36, 6.62, 10.78], [-13.25, 1.32, 11.48], [-11.36, 4.49, 11.55], [-15.14, 0.18, 13.05], [-13.25, 3.33, 13.11], [-15.14, 4.68, 13.8], [-13.25, 1.06, 13.9], [-11.36, 2.41, 14.59], [-13.25, 5.57, 14.65], [-13.25, 1.26, 16.15], [-15.14, 4.41, 16.21], [-13.25, 5.76, 16.9], [-15.14, 2.14, 17.0], [-13.25, 3.49, 17.69], [-11.36, 6.64, 17.75], [-15.14, 2.33, 19.24], [-13.25, 5.5, 19.31], [-15.14, 0.2, 20.01], [-13.25, 3.22, 20.08], [-11.36, 4.56, 20.78], [-13.25, 1.08, 20.86], [-13.25, 3.45, 22.29], [-15.16, 6.54, 22.4], [-13.25, 1.3, 23.11], [-15.14, 4.28, 23.13], [-13.28, 5.61, 23.96], [-11.35, 2.21, 23.86], [-11.36, 4.6, 6.9], [-9.47, 1.25, 6.76], [-11.35, 2.54, 7.65], [-9.46, 5.51, 7.67], [-7.57, 0.27, 8.38], [-9.46, 3.37, 8.49], [-9.46, 5.73, 9.92], [-11.36, 2.28, 10.0], [-9.46, 3.61, 10.71], [-7.57, 6.62, 10.78], [-9.46, 1.32, 11.48], [-7.57, 4.49, 11.55], [-11.36, 0.18, 13.05], [-9.47, 3.33, 13.11], [-11.36, 4.68, 13.8], [-9.47, 1.06, 13.9], [-7.57, 2.41, 14.59], [-9.47, 5.57, 14.65], [-9.47, 1.26, 16.15], [-11.36, 4.41, 16.21], [-9.47, 5.76, 16.9], [-11.36, 2.14, 17.0], [-9.47, 3.49, 17.69], [-7.57, 6.64, 17.75], [-11.36, 2.33, 19.24], [-9.46, 5.5, 19.31], [-11.36, 0.2, 20.01], [-9.47, 3.22, 20.07], [-7.57, 4.56, 20.78], [-9.47, 1.08, 20.86], [-9.47, 3.46, 22.29], [-11.36, 6.55, 22.41], [-9.46, 1.31, 23.1], [-11.36, 4.28, 23.13], [-9.46, 5.6, 23.95], [-7.58, 2.21, 23.86], [-7.57, 4.6, 6.9], [-5.68, 1.25, 6.76], [-7.57, 2.54, 7.65], [-5.68, 5.51, 7.67], [-3.79, 0.27, 8.38], [-5.68, 3.37, 8.49], [-5.68, 5.73, 9.92], [-7.57, 2.28, 10.0], [-5.68, 3.61, 10.71], [-3.79, 6.62, 10.78], [-5.68, 1.32, 11.48], [-3.79, 4.49, 11.55], [-7.57, 0.18, 13.05], [-5.68, 3.33, 13.11], [-7.57, 4.68, 13.8], [-5.68, 1.06, 13.9], [-3.79, 2.41, 14.59], [-5.68, 5.57, 14.65], [-5.68, 1.26, 16.15], [-7.57, 4.41, 16.21], [-5.68, 5.76, 16.9], [-7.57, 2.14, 17.0], [-5.68, 3.49, 17.69], [-3.79, 6.64, 17.75], [-7.57, 2.33, 19.24], [-5.68, 5.5, 19.31], [-7.57, 0.2, 20.01], [-5.68, 3.22, 20.08], [-3.79, 4.56, 20.78], [-5.68, 1.08, 20.86], [-5.68, 3.45, 22.3], [-7.57, 6.55, 22.4], [-5.69, 1.3, 23.11], [-7.57, 4.28, 23.12], [-5.65, 5.61, 23.96], [-3.79, 2.2, 23.85], [-3.78, 4.6, 6.9], [-1.89, 1.25, 6.76], [-3.78, 2.54, 7.65], [-1.89, 5.51, 7.67], [-0.0, 0.27, 8.38], [-1.89, 3.37, 8.49], [-1.89, 5.73, 9.92], [-3.78, 2.28, 10.0], [-1.89, 3.61, 10.71], [-0.0, 6.62, 10.78], [-1.89, 1.32, 11.48], [-0.0, 4.49, 11.55], [-3.79, 0.18, 13.05], [-1.89, 3.33, 13.11], [-3.79, 4.68, 13.8], [-1.89, 1.06, 13.9], [0.0, 2.41, 14.59], [-1.89, 5.57, 14.65], [-1.89, 1.26, 16.15], [-3.79, 4.41, 16.21], [-1.89, 5.76, 16.9], [-3.79, 2.14, 17.0], [-1.89, 3.49, 17.69], [0.0, 6.64, 17.75], [-3.79, 2.33, 19.24], [-1.89, 5.5, 19.31], [-3.79, 0.2, 20.01], [-1.89, 3.22, 20.08], [-18.93, 4.56, 20.78], [-1.89, 1.09, 20.85], [-1.9, 3.46, 22.29], [-3.77, 6.55, 22.4], [-1.89, 1.3, 23.09], [-3.79, 4.28, 23.13], [-1.88, 5.6, 23.97], [-0.0, 2.21, 23.84], [-18.93, 4.6, 6.9], [-17.04, 1.25, 6.76], [-18.93, 2.54, 7.65], [-17.04, 5.51, 7.67], [-15.14, 0.27, 8.38], [-17.03, 3.37, 8.49], [-17.04, 5.73, 9.92], [-18.93, 2.28, 10.0], [-17.04, 3.61, 10.71], [-15.14, 6.62, 10.78], [-17.04, 1.32, 11.48], [-15.14, 4.49, 11.55], [-18.93, 0.18, 13.05], [-17.04, 3.33, 13.11], [0.0, 4.68, 13.8], [-17.04, 1.06, 13.9], [-15.14, 2.41, 14.59], [-17.04, 5.57, 14.65], [-17.04, 1.26, 16.15], [-18.93, 4.41, 16.21], [-17.04, 5.76, 16.9], [0.0, 2.14, 17.0], [-17.04, 3.49, 17.69], [-15.14, 6.64, 17.75], [-18.93, 2.33, 19.24], [-17.04, 5.5, 19.31], [0.0, 0.2, 20.0], [-17.04, 3.22, 20.08], [-15.14, 4.56, 20.78], [-17.04, 1.09, 20.85], [-17.04, 3.46, 22.29], [-0.0, 6.55, 22.39], [-17.04, 1.3, 23.09], [-0.0, 4.29, 23.14], [-17.05, 5.6, 23.98], [-15.14, 2.2, 23.85], [-6.96, 3.87, 38.2], [-10.13, 2.21, 37.64], [-6.27, 2.21, 36.21], [-8.55, 3.87, 36.01], [-4.69, 3.87, 34.6], [-7.85, 2.21, 34.02], [-4.19, 2.22, 30.87], [-7.29, 3.88, 30.32], [-4.86, 3.89, 28.88], [-8.87, 2.22, 28.73], [-6.44, 2.22, 27.28], [-9.54, 3.88, 26.73], [-0.65, 3.87, 38.2], [-3.82, 2.21, 37.64], [0.04, 2.21, 36.21], [-2.24, 3.87, 36.01], [-17.31, 3.87, 34.6], [-1.54, 2.21, 34.02], [-16.82, 2.22, 30.88], [-0.98, 3.88, 30.31], [-17.48, 3.89, 28.88], [-2.57, 2.22, 28.7], [-0.13, 2.22, 27.29], [-3.23, 3.9, 26.72], [-13.27, 3.87, 38.2], [-16.44, 2.21, 37.64], [-12.58, 2.21, 36.21], [-14.86, 3.87, 36.01], [-11.0, 3.87, 34.6], [-14.16, 2.21, 34.02], [-10.5, 2.22, 30.89], [-13.6, 3.88, 30.32], [-11.17, 3.88, 28.89], [-15.18, 2.22, 28.72], [-12.76, 2.22, 27.28], [-15.84, 3.89, 26.73], [-6.96, 0.55, 38.2], [-10.13, 5.53, 37.64], [-6.27, 5.53, 36.21], [-8.55, 0.55, 36.01], [-4.69, 0.55, 34.6], [-7.85, 5.54, 34.02], [-4.2, 5.55, 30.88], [-7.28, 0.56, 30.32], [-4.86, 0.56, 28.88], [-8.88, 5.55, 28.73], [-6.46, 5.54, 27.29], [-9.54, 0.57, 26.74], [-0.65, 0.55, 38.2], [-3.82, 5.53, 37.64], [0.04, 5.53, 36.21], [-2.24, 0.55, 36.01], [-17.31, 0.55, 34.6], [-1.54, 5.54, 34.02], [-16.82, 5.54, 30.89], [-0.98, 0.56, 30.31], [-17.48, 0.56, 28.89], [-2.56, 5.55, 28.72], [-0.13, 5.54, 27.27], [-3.23, 0.55, 26.72], [-13.27, 0.55, 38.2], [-16.44, 5.53, 37.64], [-12.58, 5.53, 36.21], [-14.86, 0.55, 36.01], [-11.0, 0.55, 34.6], [-14.16, 5.54, 34.02], [-10.51, 5.55, 30.89], [-13.6, 0.56, 30.32], [-11.17, 0.56, 28.9], [-15.18, 5.55, 28.73], [-12.74, 5.54, 27.29], [-15.84, 0.56, 26.73]], "largest_force_eV_per_A": 0.012}, "notes_on_the_results": {"warnings": ["MoTe₂ has few states at its Fermi level, which its faces, strain or doping can therefore move, and it's calculated without spin–orbit coupling."]}, "run_times": ["structure search with the learned potential PET-MAD and D3 (252 atoms): 443 s on 16 vCPUs (AMD EPYC).", "r²SCAN+rVV10 potentials and edges of a bulk crystal in our DFT code (6 atoms): 11 s on 16 vCPUs (AMD EPYC).", "HSE06 band edges of a bulk crystal in our DFT code (6 atoms): 9 s on 16 vCPUs (AMD EPYC).", "r²SCAN+rVV10 relaxation of a slab in our DFT code, 2 runs (252 atoms): 1,224 to 1,568 s each on 60 vCPUs (Intel Xeon).", "r²SCAN+rVV10 single point of a slab in our DFT code, 3 runs (180 to 252 atoms): 125 to 626 s each on 60 vCPUs (AMD EPYC, Intel Xeon).", "r²SCAN+rVV10 relaxation of a slab in our DFT code, 3 runs (72 to 180 atoms): 94 to 737 s each on 16 vCPUs (AMD EPYC, Intel Xeon).", "r²SCAN+rVV10 single point of a slab in our DFT code, 2 runs (72 atoms): 148 to 149 s each on 16 vCPUs (AMD EPYC)."]}